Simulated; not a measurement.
{"formula": "Ba4RhSbO8", "space_group": "Cmmm", "property": "Seebeck coefficient against doping and temperature", "of": {"carriers": "holes"}, "method": {"name": "Boltzmann equation at a constant relaxation time, on HSE06's bands with spin–orbit coupling, as our own script fitted them to its levels and r²SCAN's", "program": "The DFT code and BoltzTraP2 26.3.1", "known_error": "In our tests on 16 doped crystals with gaps under 1 eV in r²SCAN, it missed 66 measured coefficients by 20 μV/K in the median, and nine in ten by under 70."}, "notes": ["BoltzTraP2 interpolated the bands from 204 k-points that symmetry leaves distinct, and misses further points near the edges by about 1 meV.", "Each mass is that of one parabolic band with as many holes and the same conductivity or Seebeck coefficient.", "While one sign of carrier conducts, the coefficient depends on how the relaxation time changes with energy, and not on its length. The second set of values has scattering in proportion to the density of states, which in doped crystals missed measurements by more, nearly always falling short, and sometimes had the wrong sign.", "Doping only moves the Fermi level in the static crystal's bands, which is crude at 10²¹ per cm³. Phonon drag and polarons are left out, and whether the crystal can be so doped or so heated isn't calculated."], "caution": "Some of these results are doubtful; see the notes after them.", "values": {"net_doping_per_cm3": [1e+18, 1e+19, 1e+20, 1e+21], "seebeck_coefficient_microvolt_per_K": {"300 K": [633, 436, 248, 108], "600 K": [741, 543, 347, 163], "900 K": [784, 586, 388, 194]}, "seebeck_coefficient_with_scattering_by_density_of_states_microvolt_per_K": {"300 K": [546, 349, 163, 37], "600 K": [658, 460, 265, 94], "900 K": [722, 525, 328, 142]}, "seebeck_coefficient_by_axis_microvolt_per_K": {"a": {"300 K": [638, 441, 254, 111], "600 K": [744, 546, 350, 163], "900 K": [785, 586, 388, 193]}, "b": {"300 K": [619, 422, 232, 88], "600 K": [716, 518, 322, 136], "900 K": [758, 559, 361, 165]}, "c": {"300 K": [634, 436, 250, 113], "600 K": [750, 552, 356, 174], "900 K": [795, 597, 400, 205]}}, "conductivity_over_relaxation_time_1e18_per_ohm_m_s": {"300 K": [0.0093, 0.093, 0.89, 7.2], "600 K": [0.0066, 0.066, 0.65, 5.6], "900 K": [0.0048, 0.048, 0.47, 4.2]}, "conductivity_over_relaxation_time_by_axis_1e18_per_ohm_m_s": {"a": {"300 K": [0.012, 0.12, 1.2, 10], "600 K": [0.0092, 0.092, 0.91, 7.9], "900 K": [0.0068, 0.068, 0.67, 6.0]}, "b": {"300 K": [0.0059, 0.059, 0.55, 3.8], "600 K": [0.0036, 0.035, 0.34, 2.7], "900 K": [0.0023, 0.023, 0.22, 1.9]}, "c": {"300 K": [0.0095, 0.095, 0.91, 7.5], "600 K": [0.0071, 0.07, 0.69, 6.1], "900 K": [0.0054, 0.054, 0.53, 4.9]}}, "undoped_seebeck_coefficient_microvolt_per_K": {"900 K": -841}, "undoped_seebeck_coefficient_with_scattering_by_density_of_states_microvolt_per_K": {"900 K": -1073}, "undoped_seebeck_coefficient_by_axis_microvolt_per_K": {"a": {"900 K": -848}, "b": {"900 K": 980}, "c": {"900 K": -913}}, "undoped_conductivity_over_relaxation_time_1e18_per_ohm_m_s": {"900 K": 0.00015}, "undoped_conductivity_over_relaxation_time_by_axis_1e18_per_ohm_m_s": {"a": {"900 K": 0.00021}, "b": {"900 K": 9.6e-06}, "c": {"900 K": 0.00022}}, "undoped_carriers_of_each_sign_per_cm3": {"900 K": 3700000000000000.0}, "fermi_level_below_the_valence_band_top_eV": {"300 K": [-0.12, -0.06, 0.0, 0.1], "600 K": [-0.32, -0.2, -0.08, 0.06], "900 K": [-0.54, -0.36, -0.18, 0.01]}, "conductivity_mass_in_electron_masses": {"300 K": [3.0, 3.0, 3.2, 3.9], "600 K": [4.3, 4.3, 4.3, 5.0], "900 K": [5.9, 5.9, 5.9, 6.6]}, "seebeck_mass_in_electron_masses": {"300 K": [2.9, 3.0, 3.1, 3.9], "600 K": [3.4, 3.4, 3.4, 3.4], "900 K": [3.2, 3.2, 3.2, 3.0]}, "highest_power_factor_over_relaxation_time_1e10_W_per_m_K2_s": {"300 K": 8.4, "600 K": 15, "900 K": 16}, "doping_at_that_power_factor_per_cm3": {"300 K": 8e+20, "600 K": 9e+20, "900 K": 1e+21}, "seebeck_coefficient_at_that_power_factor_microvolt_per_K": {"300 K": 117, "600 K": 174, "900 K": 194}, "gap_of_these_bands_eV": 1.84}, "structure": {"cell": {"a": 5.76, "b": 13.321, "c": 5.76}, "sites": [["Ba", "4i", 0, 0.3535, 0], ["Ba", "4j", 0, 0.144, 0.5], ["Rh", "2a", 0, 0, 0], ["Sb", "2c", 0.5, 0, 0.5], ["O", "4i", 0, 0.158, 0], ["O", "4j", 0, 0.3509, 0.5], ["O", "8o", 0.2535, 0, 0.2576]], "relaxed_in": "r²SCAN", "starting_structure": "a guess, made by putting other elements into another crystal's structure, and relaxing or resizing it with learned potentials"}, "ground_state": {"method": "r²SCAN", "program": "dft", "energy_above_hull_meV_per_atom": 0, "magnetic_order": "none"}, "notes_on_the_results": {"notes": ["The bands are r²SCAN's, corrected by a fit to HSE06's own levels at 38 k-points. Near the edges the fit misses a point that is left out of it by about 3 meV, on average.", "The bands have a gap of 1.84 eV, against a gap of 0.49 eV in r²SCAN with spin–orbit coupling.", "Within 0.3 eV of their top, the valence bands have maxima at the zone-boundary point k = (0, 1, 0) (one valley), at the zone-boundary point k = (0, 1, 0) (one valley, 0.09 eV lower) and at the zone-boundary point k = (0.5, 0.5, 0.5) (one valley, 0.27 eV lower). Here k is in the reciprocal axes of the conventional cell. Valleys with a barrier of under 15 meV between them count as one.", "The undoped values hang on the gap, and the coefficient above all on the assumption that electrons and holes have the same relaxation time. At 900 K they hold only for a perfect crystal, since a real one's defects can outnumber so few carriers. At 900 K the coefficient can be tens of μV/K off, since the sums count no state over 18 kT from the Fermi level. At 300 and 600 K the gap is too wide for the sums to give them.", "The values without an axis are for grains of all orientations side by side. It can conduct under 5% as well along b as it does at best, so the coefficient there is of little use.", "The highest power factor is sought among the dopings of 10¹⁷ to 10²¹ per cm³ that give the coefficient the carriers' own sign, and leave the Fermi level within 0.5 eV of the gap. At 900 K it is still rising at one of those limits.", "The remaining notes are on the crystal's structure and ground state.", "In our tests on compounds of Rh, Ir, Pd, Pt or Au with oxygen or a halogen, so narrow a gap in r²SCAN was typically 45 to 65% narrower than HSE06's, which may itself be too wide."]}, "run_times": {"this_property": ["r²SCAN+SOC single point with band energies, 6 runs (14 atoms, 96 k-points): from 8 s (bands at 8 k-points) to 47 s (bands at 75 k-points) on 16 vCPUs, summing to 2.3 min.", "Gaussian-process model of a hybrid's correction to the bands, 3 runs: 2 s each on 4 vCPUs (AMD EPYC), summing to 6 s.", "HSE06+SOC single point with band energies, 2 runs (14 atoms, 3×3×3 k-mesh, light settings): 67 s (bands at 12 k-points) and 2.4 min (bands at 18 k-points) on 16 vCPUs.", "BoltzTraP2, band interpolation and Boltzmann transport (14 atoms, 4 bands, 204 irreducible k-points): 5 s on 4 vCPUs (AMD EPYC).", "BoltzTraP2, band interpolation and search for valleys (14 atoms, 4 bands, 204 irreducible k-points): 3 s on 4 vCPUs (AMD EPYC).", "Together these used 93 vCPU-minutes."]}}